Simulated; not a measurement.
{"formula": "BeHBr", "space_group": "Cmc2_1", "property": "effective masses", "method": {"name": "r²SCAN+rVV10 without spin–orbit coupling or phonons, as the bare bands' conductivity masses, averaged over each edge's carriers at 300 K", "program": "The DFT code and BoltzTraP2 26.3.1", "known_error": "In our tests against HSE06 with spin–orbit coupling, r²SCAN's mean masses were 8% off for the electrons of 12 semiconductors and 13% off for the holes of nine, which were mostly too light."}, "notes": ["The layers lie in the ac plane.", "A carrier's mass is the harmonic mean over directions.", "The distance to the next band is the least at one k-point, among the states within 0.1 eV of the edge.", "Coordinates of k are in the reciprocal axes of the conventional cell.", "The remaining notes are on the crystal's structure and ground state.", "The gap in r²SCAN+rVV10 is typically 20 to 30% too narrow, by our tests."], "values": {"electron_mass_mₑ": 0.68, "electron_masses_by_direction_mₑ": {"along a": 0.29, "along b": 2.0, "along c": 2.1}, "electron_mass_within_layers_mₑ": 0.51, "electron_density_of_states_mass_mₑ": 1.4, "effective_density_of_conduction_states_at_300_K_per_cm3": 4.3e+19, "conduction_bottom_at": "near k = (0, 0.99, 0.08)", "distance_to_the_next_conduction_band_eV": 0.89, "hole_mass_mₑ": 1.3, "hole_masses_by_direction_mₑ": {"along b": 0.93, "along a": 1.6, "along c": 1.8}, "hole_mass_within_layers_mₑ": 1.7, "hole_density_of_states_mass_mₑ": 4.9, "effective_density_of_valence_states_at_300_K_per_cm3": 2.7e+20, "valence_top_at": "near k = (0, 0.33, 0.3)", "distance_to_the_next_valence_band_eV": 0.0}, "structure": {"cell": {"a": 3.497, "b": 13.547, "c": 4.137}, "sites": [["Be", "4a", 0, 0.0547, 0], ["H", "4a", 0, 0.038, 0.3403], ["Br", "4a", 0, 0.3546, 0.3888]], "relaxed_in": "r²SCAN+rVV10", "starting_structure": "a guess, made by putting other elements into another crystal's structure, and relaxing or resizing it with learned potentials"}, "ground_state": {"method": "r²SCAN+rVV10", "program": "dft", "energy_above_hull_meV_per_atom": 0, "magnetic_order": "none"}, "run_times": {"this_property": ["r²SCAN+rVV10 single point with band energies, 4 runs (6 atoms, 100 k-points): from 7 s (bands at 42 k-points) to 11 s (bands at 244 k-points) on 4 vCPUs (Intel Xeon), summing to 36 s.", "r²SCAN+rVV10 single point with band energies, 3 runs (6 atoms, 100 k-points): from 7 s (bands at 274 k-points) to 9 s (bands at 320 k-points) on 16 vCPUs (Intel Xeon), summing to 25 s.", "BoltzTraP2, band interpolation and Boltzmann transport (6 atoms, 3 bands, 619 irreducible k-points): 37 s on 4 vCPUs (AMD EPYC).", "Together these used 12 vCPU-minutes."]}}